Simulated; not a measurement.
{"property": "capture of carriers at a defect's level", "host": "crystalline InGaZnO₄, with Ga and Zn ordered in rows", "formula": "InGaZnO4", "space_group": "P2/m", "defect": "a vacancy of Zn next to an interstitial H", "symbol": "v_Zn–H_i", "level": "(+1/0)", "method": "Every value is calculated by DFT, and not measured, in a plane-wave PAW program. The cell has 168 sites, on r²SCAN's lattice. Each charge's start came from a search of many sites, shapes and spins in r²SCAN and HSE06, on an earlier build. HSE06 relaxed those starts. To find two states that a downhill path joins, one charge's structure is then given the other charge and relaxed. There is no spin–orbit coupling, dispersion term, vibrational entropy or narrowing of the gap by vibrations.", "no_result_in_HSE06": "When the lowest v_Zn–H_i(+1) was given an electron, it relaxed to a state 2.37 eV above the lowest v_Zn–H_i(0). When the lowest v_Zn–H_i(0) was given a hole, it relaxed to a state 1.55 eV above the lowest v_Zn–H_i(+1). No two localised states with their level in the gap were obtained. So it has no curves, which doesn't show that the real defect lacks this level.", "run_times": ["HSE06 relaxation and search for lower electronic states in the DFT code, 4 runs (168 atoms): 22 to 89 s each on one H200."]}